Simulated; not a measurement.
{"series": "Selective deposition: each precursor on a layer of aniline on bare amorphous Al₂O₃", "what_changes": "the precursor", "about": "These values are gathered from the members' own records, and the series may have further members that aren't given here. A pair of members is compared in the methods that have both. The methods disagree on it if two put it in opposite orders, each by more than any stated margin, and it's otherwise too close to tell if one is within that margin. Signs are counted likewise. A percentage is null where the mean size is within the margin. Agreement between methods doesn't show that they're right.", "quantities": [{"quantity": "the whole precursor's adsorption energy on the full layer, in eV", "methods_and_checks": ["Plane-wave PAW DFT on slabs in the DFT code. Learned potentials proposed the structures, r²SCAN+rVV10 converged them, and any other method is a single point on those. Energies have no zero-point terms. Each member has the fastest of its searched reactions, by transition-state theory at 250 °C and 10 Pa, so the sort can change along the series. A product can fall back until its by-product leaves, or until a further step uses it up, which is assumed to take a second. An H atom that splits off an arriving molecule on a metal is assumed not to return. The layer is one packing in a small periodic cell, on an ideal slab, and a missing molecule repeats in every cell. A real layer has a range of gaps, and boundaries and dirt, and can spread aside to make room. A co-reactant can also change it, as by hydrolysing a silane's remaining ligands. So these numbers don't say whether a real film grows. No barrier in a layer has been checked against a measurement. Forty cases on layers were searched again, from another seed and with twice the effort. In r²SCAN+rVV10, 76 bound states moved by 0.06 eV on average (5% of the binding), and three were lower by 0.2 to 0.9 eV. 126 reactions' tops moved by 0.15 eV (13% of their mean distance from the gas's level): 12 were lower by 0.2 to 1.3 eV, and 14 higher by 0.2 to 1.0. So the fastest rate at 250 °C moved over a hundredfold on 17 of 75 faces. Both searches share their potentials and their rules for sites, and can miss the same path. These are calculated steps on ideal slabs, and no forecast of whether or where a film grows, even where the methods agree. A rule that we built on such steps called 22 of 50 published cases of selective deposition rightly (44%), where always saying “no selectivity” gets 25."], "members": [{"member": "Hf(NMe₂)₄ [tetrakis(dimethylamido)hafnium]", "r²SCAN+rVV10": -1.21, "rev-vdW-DF2": -1.04, "optB88-vdW": -1.56, "HSE06-D3(BJ)": -1.35, "ωB97M-V": -1.41}, {"member": "HfCl₄ [hafnium tetrachloride]", "r²SCAN+rVV10": -1.24, "rev-vdW-DF2": -1.04, "optB88-vdW": -1.36, "HSE06-D3(BJ)": -1.48, "ωB97M-V": -1.5}, {"member": "Ru(EtCp)₂ [bis(ethylcyclopentadienyl)ruthenium]", "r²SCAN+rVV10": -1.31, "rev-vdW-DF2": -1.18, "optB88-vdW": -1.65, "HSE06-D3(BJ)": -1.45, "ωB97M-V": -1.56}, {"member": "Ru(tmm)(CO)₃ [tricarbonyl(trimethylenemethane)ruthenium]", "r²SCAN+rVV10": -0.98, "rev-vdW-DF2": -0.87, "optB88-vdW": -1.23, "HSE06-D3(BJ)": -1.08, "ωB97M-V": -1.12}], "agreement": {"margin": 0.1, "all methods": {"on_each_member's_sign": {"agree": 4, "disagree": 0}, "on_each_pair's_order": {"agree": 3, "disagree": 1, "too_close_to_tell": 2}}, "rev-vdW-DF2 against r²SCAN+rVV10": {"on_each_member's_sign": {"agree": 4, "disagree": 0}, "on_each_pair's_order": {"agree": 3, "disagree": 0, "too_close_to_tell": 3}, "mean_difference": 0.152, "mean_absolute_difference_as_percent_of_the_mean_size": 12.9, "mean_absolute_difference_in_changes_between_members_as_percent_of_their_mean_size": 30.4}, "optB88-vdW against r²SCAN+rVV10": {"on_each_member's_sign": {"agree": 4, "disagree": 0}, "on_each_pair's_order": {"agree": 3, "disagree": 0, "too_close_to_tell": 3}, "mean_difference": -0.265, "mean_absolute_difference_as_percent_of_the_mean_size": 22.4, "mean_absolute_difference_in_changes_between_members_as_percent_of_their_mean_size": 76.5}, "HSE06-D3(BJ) against r²SCAN+rVV10": {"on_each_member's_sign": {"agree": 4, "disagree": 0}, "on_each_pair's_order": {"agree": 3, "disagree": 0, "too_close_to_tell": 3}, "mean_difference": -0.155, "mean_absolute_difference_as_percent_of_the_mean_size": 13.1, "mean_absolute_difference_in_changes_between_members_as_percent_of_their_mean_size": 41.2}, "ωB97M-V against r²SCAN+rVV10": {"on_each_member's_sign": {"agree": 4, "disagree": 0}, "on_each_pair's_order": {"agree": 3, "disagree": 0, "too_close_to_tell": 3}, "mean_difference": -0.213, "mean_absolute_difference_as_percent_of_the_mean_size": 17.9, "mean_absolute_difference_in_changes_between_members_as_percent_of_their_mean_size": 40.2}}}, {"quantity": "the energy of the fastest reaction's top on the full layer, from the reactants, in eV", "methods_and_checks": ["Plane-wave PAW DFT on slabs in the DFT code. Learned potentials proposed the structures, r²SCAN+rVV10 converged them, and any other method is a single point on those. Energies have no zero-point terms. Each member has the fastest of its searched reactions, by transition-state theory at 250 °C and 10 Pa, so the sort can change along the series. A product can fall back until its by-product leaves, or until a further step uses it up, which is assumed to take a second. An H atom that splits off an arriving molecule on a metal is assumed not to return. The layer is one packing in a small periodic cell, on an ideal slab, and a missing molecule repeats in every cell. A real layer has a range of gaps, and boundaries and dirt, and can spread aside to make room. A co-reactant can also change it, as by hydrolysing a silane's remaining ligands. So these numbers don't say whether a real film grows. No barrier in a layer has been checked against a measurement. Forty cases on layers were searched again, from another seed and with twice the effort. In r²SCAN+rVV10, 76 bound states moved by 0.06 eV on average (5% of the binding), and three were lower by 0.2 to 0.9 eV. 126 reactions' tops moved by 0.15 eV (13% of their mean distance from the gas's level): 12 were lower by 0.2 to 1.3 eV, and 14 higher by 0.2 to 1.0. So the fastest rate at 250 °C moved over a hundredfold on 17 of 75 faces. Both searches share their potentials and their rules for sites, and can miss the same path. These are calculated steps on ideal slabs, and no forecast of whether or where a film grows, even where the methods agree. A rule that we built on such steps called 22 of 50 published cases of selective deposition rightly (44%), where always saying “no selectivity” gets 25."], "members": [{"member": "Hf(NMe₂)₄ [tetrakis(dimethylamido)hafnium]", "note": "[C₆H₅N]H* + Hf(NMe₂)₄ → [C₆H₅N]Hf(NMe₂)₃* + HNMe₂, where the inhibitor's group is in square brackets.", "r²SCAN+rVV10": 0.09, "rev-vdW-DF2": 0.25, "optB88-vdW": -0.21, "HSE06-D3(BJ)": 0.12, "ωB97M-V": -0.05}, {"member": "HfCl₄ [hafnium tetrachloride]", "note": "[C₆H₆N]* + HfCl₄ → Cl* + [C₆H₆N]HfCl₃, where the inhibitor's group is in square brackets. Its top is a constrained structure, and no saddle. Its products apart lie higher still.", "r²SCAN+rVV10": -0.58, "rev-vdW-DF2": -0.42, "optB88-vdW": -0.69, "HSE06-D3(BJ)": -0.72, "ωB97M-V": -0.76}, {"member": "Ru(EtCp)₂ [bis(ethylcyclopentadienyl)ruthenium]", "note": "[C₆H₅N]H* + Ru(EtCp)₂ → [C₆H₅N]Ru(EtCp)* + EtCpH, where the inhibitor's group is in square brackets.", "r²SCAN+rVV10": 2.63, "rev-vdW-DF2": 2.6, "optB88-vdW": 2.14, "HSE06-D3(BJ)": 2.64, "ωB97M-V": 2.73}, {"member": "Ru(tmm)(CO)₃ [tricarbonyl(trimethylenemethane)ruthenium]", "note": "[C₆H₆N]* + Ru(tmm)(CO)₃ → [C₆H₆N]Ru(tmm)(CO)₂* + CO, where the inhibitor's group is in square brackets.", "r²SCAN+rVV10": 1.25, "rev-vdW-DF2": 1.33, "optB88-vdW": 0.94, "HSE06-D3(BJ)": 1.2, "ωB97M-V": 1.05}], "agreement": {"margin": 0.1, "all methods": {"on_each_member's_sign": {"agree": 3, "disagree": 1}, "on_each_pair's_order": {"agree": 6, "disagree": 0}}, "rev-vdW-DF2 against r²SCAN+rVV10": {"on_each_member's_sign": {"agree": 3, "disagree": 0, "too_close_to_tell": 1}, "on_each_pair's_order": {"agree": 6, "disagree": 0}, "mean_difference": 0.0925, "mean_absolute_difference_as_percent_of_the_mean_size": 9.5, "mean_absolute_difference_in_changes_between_members_as_percent_of_their_mean_size": 6.0}, "optB88-vdW against r²SCAN+rVV10": {"on_each_member's_sign": {"agree": 3, "disagree": 0, "too_close_to_tell": 1}, "on_each_pair's_order": {"agree": 6, "disagree": 0}, "mean_difference": -0.302, "mean_absolute_difference_as_percent_of_the_mean_size": 26.6, "mean_absolute_difference_in_changes_between_members_as_percent_of_their_mean_size": 10.7}, "HSE06-D3(BJ) against r²SCAN+rVV10": {"on_each_member's_sign": {"agree": 3, "disagree": 0, "too_close_to_tell": 1}, "on_each_pair's_order": {"agree": 6, "disagree": 0}, "mean_difference": -0.0375, "mean_absolute_difference_as_percent_of_the_mean_size": 5.1, "mean_absolute_difference_in_changes_between_members_as_percent_of_their_mean_size": 5.3}, "ωB97M-V against r²SCAN+rVV10": {"on_each_member's_sign": {"agree": 3, "disagree": 0, "too_close_to_tell": 1}, "on_each_pair's_order": {"agree": 6, "disagree": 0}, "mean_difference": -0.105, "mean_absolute_difference_as_percent_of_the_mean_size": 13.6, "mean_absolute_difference_in_changes_between_members_as_percent_of_their_mean_size": 8.7}}}, {"quantity": "the whole precursor's adsorption energy on the layer with one molecule missing, in eV", "methods_and_checks": ["Plane-wave PAW DFT on slabs in the DFT code. Learned potentials proposed the structures, r²SCAN+rVV10 converged them, and any other method is a single point on those. Energies have no zero-point terms. Each member has the fastest of its searched reactions, by transition-state theory at 250 °C and 10 Pa, so the sort can change along the series. A product can fall back until its by-product leaves, or until a further step uses it up, which is assumed to take a second. An H atom that splits off an arriving molecule on a metal is assumed not to return. The layer is one packing in a small periodic cell, on an ideal slab, and a missing molecule repeats in every cell. A real layer has a range of gaps, and boundaries and dirt, and can spread aside to make room. A co-reactant can also change it, as by hydrolysing a silane's remaining ligands. So these numbers don't say whether a real film grows. No barrier in a layer has been checked against a measurement. Forty cases on layers were searched again, from another seed and with twice the effort. In r²SCAN+rVV10, 76 bound states moved by 0.06 eV on average (5% of the binding), and three were lower by 0.2 to 0.9 eV. 126 reactions' tops moved by 0.15 eV (13% of their mean distance from the gas's level): 12 were lower by 0.2 to 1.3 eV, and 14 higher by 0.2 to 1.0. So the fastest rate at 250 °C moved over a hundredfold on 17 of 75 faces. Both searches share their potentials and their rules for sites, and can miss the same path. These are calculated steps on ideal slabs, and no forecast of whether or where a film grows, even where the methods agree. A rule that we built on such steps called 22 of 50 published cases of selective deposition rightly (44%), where always saying “no selectivity” gets 25."], "members": [{"member": "Hf(NMe₂)₄ [tetrakis(dimethylamido)hafnium]", "r²SCAN+rVV10": -1.29, "rev-vdW-DF2": -1.16, "optB88-vdW": -1.66, "HSE06-D3(BJ)": -1.48, "ωB97M-V": -1.44}, {"member": "HfCl₄ [hafnium tetrachloride]", "r²SCAN+rVV10": -1.81, "rev-vdW-DF2": -1.55, "optB88-vdW": -1.86, "HSE06-D3(BJ)": -2.1, "ωB97M-V": -2.04}, {"member": "Ru(EtCp)₂ [bis(ethylcyclopentadienyl)ruthenium]", "r²SCAN+rVV10": -1.3, "rev-vdW-DF2": -1.16, "optB88-vdW": -1.68, "HSE06-D3(BJ)": -1.45, "ωB97M-V": -1.53}, {"member": "Ru(tmm)(CO)₃ [tricarbonyl(trimethylenemethane)ruthenium]", "r²SCAN+rVV10": -0.98, "rev-vdW-DF2": -0.85, "optB88-vdW": -1.19, "HSE06-D3(BJ)": -1.08, "ωB97M-V": -1.02}], "agreement": {"margin": 0.1, "all methods": {"on_each_member's_sign": {"agree": 4, "disagree": 0}, "on_each_pair's_order": {"agree": 5, "disagree": 0, "too_close_to_tell": 1}}, "rev-vdW-DF2 against r²SCAN+rVV10": {"on_each_member's_sign": {"agree": 4, "disagree": 0}, "on_each_pair's_order": {"agree": 5, "disagree": 0, "too_close_to_tell": 1}, "mean_difference": 0.165, "mean_absolute_difference_as_percent_of_the_mean_size": 12.3, "mean_absolute_difference_in_changes_between_members_as_percent_of_their_mean_size": 16.0}, "optB88-vdW against r²SCAN+rVV10": {"on_each_member's_sign": {"agree": 4, "disagree": 0}, "on_each_pair's_order": {"agree": 5, "disagree": 0, "too_close_to_tell": 1}, "mean_difference": -0.252, "mean_absolute_difference_as_percent_of_the_mean_size": 18.8, "mean_absolute_difference_in_changes_between_members_as_percent_of_their_mean_size": 46.0}, "HSE06-D3(BJ) against r²SCAN+rVV10": {"on_each_member's_sign": {"agree": 4, "disagree": 0}, "on_each_pair's_order": {"agree": 5, "disagree": 0, "too_close_to_tell": 1}, "mean_difference": -0.182, "mean_absolute_difference_as_percent_of_the_mean_size": 13.6, "mean_absolute_difference_in_changes_between_members_as_percent_of_their_mean_size": 24.4}, "ωB97M-V against r²SCAN+rVV10": {"on_each_member's_sign": {"agree": 4, "disagree": 0}, "on_each_pair's_order": {"agree": 5, "disagree": 0, "too_close_to_tell": 1}, "mean_difference": -0.162, "mean_absolute_difference_as_percent_of_the_mean_size": 12.1, "mean_absolute_difference_in_changes_between_members_as_percent_of_their_mean_size": 26.0}}}, {"quantity": "the energy of the fastest reaction's top on the layer with one molecule missing, from the reactants, in eV", "methods_and_checks": ["Plane-wave PAW DFT on slabs in the DFT code. Learned potentials proposed the structures, r²SCAN+rVV10 converged them, and any other method is a single point on those. Energies have no zero-point terms. Each member has the fastest of its searched reactions, by transition-state theory at 250 °C and 10 Pa, so the sort can change along the series. A product can fall back until its by-product leaves, or until a further step uses it up, which is assumed to take a second. An H atom that splits off an arriving molecule on a metal is assumed not to return. The layer is one packing in a small periodic cell, on an ideal slab, and a missing molecule repeats in every cell. A real layer has a range of gaps, and boundaries and dirt, and can spread aside to make room. A co-reactant can also change it, as by hydrolysing a silane's remaining ligands. So these numbers don't say whether a real film grows. No barrier in a layer has been checked against a measurement. Forty cases on layers were searched again, from another seed and with twice the effort. In r²SCAN+rVV10, 76 bound states moved by 0.06 eV on average (5% of the binding), and three were lower by 0.2 to 0.9 eV. 126 reactions' tops moved by 0.15 eV (13% of their mean distance from the gas's level): 12 were lower by 0.2 to 1.3 eV, and 14 higher by 0.2 to 1.0. So the fastest rate at 250 °C moved over a hundredfold on 17 of 75 faces. Both searches share their potentials and their rules for sites, and can miss the same path. These are calculated steps on ideal slabs, and no forecast of whether or where a film grows, even where the methods agree. A rule that we built on such steps called 22 of 50 published cases of selective deposition rightly (44%), where always saying “no selectivity” gets 25."], "members": [{"member": "HfCl₄ [hafnium tetrachloride]", "note": "HfCl₄ → HfCl₃* + Cl*. Somewhere on its path other bonds changed too, or an inhibitor was pushed up.", "r²SCAN+rVV10": -0.83, "rev-vdW-DF2": -0.58, "optB88-vdW": -0.88, "HSE06-D3(BJ)": -1.11, "ωB97M-V": -1.05}, {"member": "Ru(EtCp)₂ [bis(ethylcyclopentadienyl)ruthenium]", "note": "[C₆H₅N]H* + Ru(EtCp)₂ → [C₆H₅N]Ru(EtCp)* + EtCpH, where the inhibitor's group is in square brackets.", "r²SCAN+rVV10": 2.45, "rev-vdW-DF2": 2.51, "optB88-vdW": 2.07, "HSE06-D3(BJ)": 2.57, "ωB97M-V": 2.75}, {"member": "Ru(tmm)(CO)₃ [tricarbonyl(trimethylenemethane)ruthenium]", "note": "Ru(tmm)(CO)₃ → Ru(tmm)(CO)₂* + CO.", "r²SCAN+rVV10": 1.09, "rev-vdW-DF2": 1.27, "optB88-vdW": 0.82, "HSE06-D3(BJ)": 1.01, "ωB97M-V": 0.83}], "agreement": {"margin": 0.1, "all methods": {"on_each_member's_sign": {"agree": 3, "disagree": 0}, "on_each_pair's_order": {"agree": 3, "disagree": 0}}, "rev-vdW-DF2 against r²SCAN+rVV10": {"on_each_member's_sign": {"agree": 3, "disagree": 0}, "on_each_pair's_order": {"agree": 3, "disagree": 0}, "mean_difference": 0.163, "mean_absolute_difference_as_percent_of_the_mean_size": 11.2, "mean_absolute_difference_in_changes_between_members_as_percent_of_their_mean_size": 5.8}, "optB88-vdW against r²SCAN+rVV10": {"on_each_member's_sign": {"agree": 3, "disagree": 0}, "on_each_pair's_order": {"agree": 3, "disagree": 0}, "mean_difference": -0.233, "mean_absolute_difference_as_percent_of_the_mean_size": 16.0, "mean_absolute_difference_in_changes_between_members_as_percent_of_their_mean_size": 10.1}, "HSE06-D3(BJ) against r²SCAN+rVV10": {"on_each_member's_sign": {"agree": 3, "disagree": 0}, "on_each_pair's_order": {"agree": 3, "disagree": 0}, "mean_difference": -0.08, "mean_absolute_difference_as_percent_of_the_mean_size": 11.0, "mean_absolute_difference_in_changes_between_members_as_percent_of_their_mean_size": 12.2}, "ωB97M-V against r²SCAN+rVV10": {"on_each_member's_sign": {"agree": 3, "disagree": 0}, "on_each_pair's_order": {"agree": 3, "disagree": 0}, "mean_difference": -0.06, "mean_absolute_difference_as_percent_of_the_mean_size": 17.8, "mean_absolute_difference_in_changes_between_members_as_percent_of_their_mean_size": 17.1}}}]}